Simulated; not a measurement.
{"series": "Pairs of Si on a site of Ge with a defect on a site of Ge in rutile GeO2, at the charge -1", "what_changes": "the partner", "about": "These values are gathered from the members' own records, and the series may have further members that aren't given here. A pair of members is compared in the methods that have both. The methods disagree on it if two put it in opposite orders, each by more than any stated margin, and it's otherwise too close to tell if one is within that margin. Signs are counted likewise. A percentage is null where the mean size is within the margin. Agreement between methods doesn't show that they're right.", "quantities": [{"quantity": "the relaxation volume with the Fermi level tied to the valence band's edge, in Å³", "methods_and_checks": ["Plane-wave PAW DFT, from supercells' stresses, with each method on its own lattice. Against measurements, and as a share of their mean size, HSE06 missed the volumes of 12 dopants in Si, Ge, GaAs and diamond by 20% on average, the pressure shifts of 16 levels in Si, Ge, GaAs and InP by 19%, and the traceless dipoles of 6 defects in Si and diamond by 26%, with every clear sign right. Most of those levels' shifts are largely the band's own. No other host was checked, and so no oxide or nitride."], "members": [{"member": "Al on a site of Ge", "HSE06": -4.8, "DD-r²SCAN": -4.3, "r²SCAN": -4.9, "HSEsol": -4.5}, {"member": "As on a site of Ge", "HSE06": 5.8, "DD-r²SCAN": 5.9, "r²SCAN": 6.0}, {"member": "Ga on a site of Ge", "HSE06": -1.6, "DD-r²SCAN": -1.4, "r²SCAN": -1.8, "HSEsol": -1.6}], "agreement": {"margin": 0.7, "all methods": {"on_each_member's_sign": {"agree": 3, "disagree": 0}, "on_each_pair's_order": {"agree": 3, "disagree": 0}}, "DD-r²SCAN against HSE06": {"on_each_member's_sign": {"agree": 3, "disagree": 0}, "on_each_pair's_order": {"agree": 3, "disagree": 0}, "mean_difference": 0.267, "mean_absolute_difference_as_percent_of_the_mean_size": 6.6, "mean_absolute_difference_in_changes_between_members_as_percent_of_their_mean_size": 3.8}, "r²SCAN against HSE06": {"on_each_member's_sign": {"agree": 3, "disagree": 0}, "on_each_pair's_order": {"agree": 3, "disagree": 0}, "mean_difference": -0.0333, "mean_absolute_difference_as_percent_of_the_mean_size": 4.1, "mean_absolute_difference_in_changes_between_members_as_percent_of_their_mean_size": 3.8}, "HSEsol against HSE06": {"on_each_member's_sign": {"agree": 2, "disagree": 0}, "on_each_pair's_order": {"agree": 1, "disagree": 0}, "mean_difference": 0.15, "mean_absolute_difference_as_percent_of_the_mean_size": 4.7, "mean_absolute_difference_in_changes_between_members_as_percent_of_their_mean_size": 9.4}}}]}